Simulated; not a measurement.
{"formula": "Zr9W4Ni", "space_group": "P6_3/mmc", "property": "Bader charges", "method": {"name": "r²SCAN, with Bader's analysis of the density", "program": "our DFT code", "known_error": "In our tests on over 100 crystals, our DFT code's and VASP's mean charges of an element differed by 0.01 e in the median, and by about 0.3 e at most, in perchlorates, where our DFT code's match a calculation with all the electrons."}, "notes": ["Sites are numbered by element in the order of the structure's list, and are given only where an element's atoms differ by 0.05 e or more.", "A Bader charge is not an oxidation state: in a salt it's usually smaller, and in an alloy it also counts how the atoms share the space.", "Our own script averages the atoms' charges, and gives any maximum of the density on a bond between two like atoms of a non-metal or metalloid to those atoms.", "Electrons between the atoms, as in an electride, count as an atom's unless the density has a maximum there.", "The values leave out spin–orbit coupling."], "structure": {"cell": {"a": 8.802, "c": 8.48}, "sites": [["Zr", "6h", 0.5428, 0.0856, 0.25], ["Zr", "12k", 0.199, 0.398, 0.0587], ["W", "2a", 0, 0, 0], ["W", "6h", 0.89, 0.78, 0.25], ["Ni", "2c", "1/3", "2/3", 0.25]], "relaxed_in": "r²SCAN", "starting_structure": "a guess, made by putting other elements into another crystal's structure, and relaxing or resizing it with learned potentials"}, "values": {"mean_charges_e": {"Zr": 0.89, "W": -1.47, "Ni": -2.19}, "charges_of_unlike_sites_e": {"Zr1": 0.62, "Zr2": 1.03, "W1": -0.74, "W2": -1.71}, "mean_basin_volumes_Å3": {"Zr": 18.4, "W": 24.0, "Ni": 22.8}}, "ground_state": {"method": "r²SCAN", "program": "our DFT code", "energy_above_hull_meV_per_atom": 23, "magnetic_order": "none"}, "run_times": {"this_property": ["Our DFT code, r²SCAN single point with Bader charges (28 atoms, 6×6×6 k-mesh): 73 s on 16 vCPUs (Intel Xeon)."]}}